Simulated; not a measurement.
{"series": "Adsorption of fluorinating gases on Si(111), with one Cl on each top Si atom", "what_changes": "the gas", "about": "These values are gathered from the members' own records, and the series may have further members that aren't given here. A pair of members is compared in the methods that have both. The methods disagree on it if two put it in opposite orders, each by more than any stated margin, and it's otherwise too close to tell if one is within that margin. Signs are counted likewise. A percentage is null where the mean size is within the margin. Agreement between methods doesn't show that they're right.", "quantities": [{"quantity": "adsorption energy, in eV", "methods_and_checks": ["Plane-wave PAW DFT, with one adsorbate in a periodic slab's cell. A learned potential proposed the poses, r²SCAN+rVV10 relaxed the best, and the other functionals took its lowest structure, which they relaxed again on metals and left as it was elsewhere, so another form may be lower in them. Each value is for the lowest structure found in which the adsorbate stays whole, counted from the clean slab and the free adsorbate, and is negative for binding. A member that reacted in every start, or in effect in its lowest structure, is missing. Reactions weren't searched for and no barrier was calculated, so a member with no remark on a lower product may be only metastable too. Members can also differ in their cell, as each one's coverage shows, and unlike surfaces in their slab's thickness and in how fully they're ended."], "members": [{"member": "HF", "note": "0.9 per nm²; no bond to the surface; its class is unchecked against measurements", "r²SCAN+rVV10": -0.17, "rev-vdW-DF2": -0.13, "RPBE-D3": -0.14, "HSE06-D3": -0.13, "ωB97M-V": -0.14}, {"member": "F2", "note": "0.9 per nm²; no bond to the surface; the search also met a lower product of a reaction, at -6.22 eV in r²SCAN+rVV10; its class is unchecked against measurements", "r²SCAN+rVV10": -0.1, "rev-vdW-DF2": -0.09, "RPBE-D3": -0.05, "HSE06-D3": -0.03, "ωB97M-V": -0.05}, {"member": "NF3", "note": "0.9 per nm²; no bond to the surface; its class is unchecked against measurements", "r²SCAN+rVV10": -0.15, "rev-vdW-DF2": -0.11, "RPBE-D3": -0.07, "HSE06-D3": -0.09, "ωB97M-V": -0.14}, {"member": "SF6", "note": "0.9 per nm²; no bond to the surface; its class is unchecked against measurements", "r²SCAN+rVV10": -0.19, "rev-vdW-DF2": -0.14, "RPBE-D3": -0.14, "HSE06-D3": -0.16, "ωB97M-V": -0.18}, {"member": "ClF3", "note": "0.9 per nm²; no bond to the surface; the search also met a lower product of a reaction, at -9.09 eV in r²SCAN+rVV10; its class is unchecked against measurements", "r²SCAN+rVV10": -0.24, "rev-vdW-DF2": -0.2, "RPBE-D3": -0.14, "HSE06-D3": -0.18, "ωB97M-V": -0.19}, {"member": "XeF2", "note": "0.9 per nm²; no bond to the surface; the search also met a lower product of a reaction, at -4.89 eV in r²SCAN+rVV10; its class is unchecked against measurements", "r²SCAN+rVV10": -0.22, "rev-vdW-DF2": -0.18, "RPBE-D3": -0.16, "HSE06-D3": -0.22, "ωB97M-V": -0.23}], "agreement": {"margin": 0.05, "all methods": {"on_each_member's_sign": {"agree": 5, "disagree": 0, "too_close_to_tell": 1}, "on_each_pair's_order": {"agree": 3, "disagree": 0, "too_close_to_tell": 12}}, "rev-vdW-DF2 against r²SCAN+rVV10": {"on_each_member's_sign": {"agree": 6, "disagree": 0}, "on_each_pair's_order": {"agree": 5, "disagree": 0, "too_close_to_tell": 10}, "mean_difference": 0.0367, "mean_absolute_difference_as_percent_of_the_mean_size": 20.6, "mean_absolute_difference_in_changes_between_members_as_percent_of_their_mean_size": 21.5}, "RPBE-D3 against r²SCAN+rVV10": {"on_each_member's_sign": {"agree": 5, "disagree": 0, "too_close_to_tell": 1}, "on_each_pair's_order": {"agree": 6, "disagree": 0, "too_close_to_tell": 9}, "mean_difference": 0.0617, "mean_absolute_difference_as_percent_of_the_mean_size": 34.6, "mean_absolute_difference_in_changes_between_members_as_percent_of_their_mean_size": 48.4}, "HSE06-D3 against r²SCAN+rVV10": {"on_each_member's_sign": {"agree": 5, "disagree": 0, "too_close_to_tell": 1}, "on_each_pair's_order": {"agree": 6, "disagree": 0, "too_close_to_tell": 9}, "mean_difference": 0.0433, "mean_absolute_difference_as_percent_of_the_mean_size": 24.3, "mean_absolute_difference_in_changes_between_members_as_percent_of_their_mean_size": 49.5}, "ωB97M-V against r²SCAN+rVV10": {"on_each_member's_sign": {"agree": 5, "disagree": 0, "too_close_to_tell": 1}, "on_each_pair's_order": {"agree": 5, "disagree": 0, "too_close_to_tell": 10}, "mean_difference": 0.0233, "mean_absolute_difference_as_percent_of_the_mean_size": 15.0, "mean_absolute_difference_in_changes_between_members_as_percent_of_their_mean_size": 47.3}}}]}